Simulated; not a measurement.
{"series": "Adsorption of the compounds MF3 on Mo(110), with half a layer of O in threefold hollows (2×1)", "what_changes": "the central atom M", "about": "These values are gathered from the members' own records, and the series may have further members that aren't given here. A pair of members is compared in the methods that have both. The methods disagree on it if two put it in opposite orders, each by more than any stated margin, and it's otherwise too close to tell if one is within that margin. Signs are counted likewise. A percentage is null where the mean size is within the margin. Agreement between methods doesn't show that they're right.", "quantities": [{"quantity": "adsorption energy, in eV", "methods_and_checks": ["Plane-wave PAW DFT, with one adsorbate in a periodic slab's cell. A learned potential proposed the poses, r²SCAN+rVV10 relaxed the best, and the other functionals took its lowest structure, which they relaxed again on metals and left as it was elsewhere, so another form may be lower in them. Each value is for the lowest structure found in which the adsorbate stays whole, counted from the clean slab and the free adsorbate, and is negative for binding. A member that reacted in every start, or in effect in its lowest structure, is missing. Reactions weren't searched for and no barrier was calculated, so a member with no remark on a lower product may be only metastable too. Members can also differ in their cell, as each one's coverage shows, and unlike surfaces in their slab's thickness and in how fully they're ended."], "members": [{"member": "BF3", "note": "0.9 per nm²; B bonded to the surface's O at 1.53 Å; its class is unchecked against measurements", "r²SCAN+rVV10": -0.89, "rev-vdW-DF2": -0.63, "vdW-DF2": -0.49}, {"member": "NF3", "note": "0.9 per nm²; N partly bonded to the surface's Mo at 2.86 Å; the search also met a lower product of a reaction, at -10.71 eV in r²SCAN+rVV10; its class is unchecked against measurements", "r²SCAN+rVV10": -0.32, "rev-vdW-DF2": -0.2, "vdW-DF2": -0.2}], "agreement": {"margin": 0.05, "all methods": {"on_each_member's_sign": {"agree": 2, "disagree": 0}, "on_each_pair's_order": {"agree": 1, "disagree": 0}}, "rev-vdW-DF2 against r²SCAN+rVV10": {"on_each_member's_sign": {"agree": 2, "disagree": 0}, "on_each_pair's_order": {"agree": 1, "disagree": 0}, "mean_difference": 0.19, "mean_absolute_difference_as_percent_of_the_mean_size": 31.4, "mean_absolute_difference_in_changes_between_members_as_percent_of_their_mean_size": 24.6}, "vdW-DF2 against r²SCAN+rVV10": {"on_each_member's_sign": {"agree": 2, "disagree": 0}, "on_each_pair's_order": {"agree": 1, "disagree": 0}, "mean_difference": 0.26, "mean_absolute_difference_as_percent_of_the_mean_size": 43.0, "mean_absolute_difference_in_changes_between_members_as_percent_of_their_mean_size": 49.1}}}]}